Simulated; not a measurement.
{"material": "Fm-3m Na₂O(111) on P6₃/mmc WSe₂(0001)", "family": "junctions of semiconductors and insulators", "design": {"substrate": "WSe2", "film": "Na2O", "fit": 1}, "method": "One abrupt interface between two stoichiometric slabs in vacuum, at 0 K, with the film strained to the substrate. Indices are on the axes of each space group's standard setting. Each crystal was relaxed beforehand in r²SCAN+rVV10 in VASP. The learned potential PET-MAD ranked its faces and endings, and with D3 chose the arrangement, and but for magnetic metals and some other magnets set the film's thinning and inner displacements and each slab's far face, which DFT holds as they are. r²SCAN+rVV10 in our DFT code (PAW, 480 eV, dipole correction) relaxed up to 6 Å on each side of the interface, and the same atoms of each slab alone, for up to three pairs of endings. The values are those of the pair with the highest work of separation less the cost of its two cuts, which is the potential's less what the bare slabs gain in DFT. Band edges are those of the unstrained bulk crystals in HSE06, plus any spin–orbit shift from r²SCAN in VASP, lined up by the atoms' potentials in each slab's middle, and followed to the interface along any field there.", "check_against_measurements": {"summary": "The valence offsets were compared with published measurements on 103 pairs, whatever face was measured, and the conduction offsets on 40, many of them derived from measured gaps. They were 0.91 and 0.93 eV off (root mean square). Half of the valence offsets were within 0.38 eV, but 19 missed by over 1 eV, and the worst by 3.9 eV. Sorted afterwards, those with a face that is said to be made neutral by a partly filled plane, or with a warning of a field, did no better than predicting no change, and those with a gap of over 6 eV were about 1.2 eV off. The work and the dipole are unchecked. About a fifth of the library was added after this comparison: most of its magnets, ordered alloys and semimetals, every crystal of over 24 atoms, and those with Pr, Nd or a noble gas.", "properties": {"valence offset": {"bar": "missed, with a mean error in a change of 0.92 eV, against a bar of 0.35 and 1.76 for predicting no change", "least_change_taken_as_resolved": "0.95 eV"}, "conduction offset": {"bar": "missed, with a mean error in a change of 0.70 eV, against a bar of 0.35 and 1.42 for predicting no change", "least_change_taken_as_resolved": "0.95 eV"}}}, "known_limit": "Our DFT code often warns that a k-mesh, which is shifted off Γ, lacks the crystal's symmetry. For 107 bulk crystals with that warning, the HSE06 gaps were within 0.1 eV of VASP's. Its effect on the slabs is untested.", "warnings": ["Nothing tests how far the two crystals would react in time, or whether this interface could be grown. Other faces, endings or oxygen contents can give very different values."], "substrate": {"formula": "WSe2", "space_group": "P6_3/mmc", "lattice_lengths_A": [3.299, 3.299, 13.083], "face": "(0001)", "cells_in_the_ending": 1, "outer_planes_before_relaxing": "Se, W at 1.7 Å", "on_the_relaxed_bare_face": "each element's outermost atom lies at a depth of 0.0 Å for Se and 1.7 Å for W", "hse06_gap_eV": 1.42, "r2scan_rvv10_gap_without_spin_orbit_coupling_eV": 1.12, "spin_orbit_coupling_included": true, "bare_ionisation_energy_eV": 5.12, "bare_electron_affinity_eV": 3.7}, "film": {"formula": "Na2O", "space_group": "Fm-3m", "lattice_lengths_A": [5.461, 5.461, 5.461], "face": "(111)", "cells_in_the_ending": 1, "outer_planes_before_relaxing": "Na, O at 0.8 Å, Na at 1.6 Å", "on_the_relaxed_bare_face": "each element's outermost atom lies at a depth of 0.0 Å for Na and 0.8 Å for O", "note": "The lattice lengths are the unstrained crystal's, and the bare levels the strained film's.", "hse06_gap_eV": 3.59, "r2scan_rvv10_gap_without_spin_orbit_coupling_eV": 2.64, "spin_orbit_coupling_included": false, "bare_ionisation_energy_eV": 3.79, "bare_electron_affinity_eV": 0.19}, "fit": "3 cells of Na₂O(111) on 4 of WSe₂(0001), with [11-2] along [11-20], in 37.7 Å² and 102 atoms; the film is strained by −1.3% and −1.3% in the plane and +1.1% along its normal", "values": {"valence_offset_eV": 0.29, "conduction_offset_eV": 2.47, "work_of_separation_J_per_m2": 0.32, "shortest_distance_across_A": 3.06, "interface_dipole_eV": -1.04, "alignment": "staggered (type II), with the lower conduction edge in WSe₂ and the higher valence edge in Na₂O"}, "standard_errors": {}, "definitions": {"valence_offset_eV": "The film's valence edge less the substrate's.", "conduction_offset_eV": "The film's conduction edge less the substrate's.", "work_of_separation_J_per_m2": "The energy to part the interface into two relaxed slabs, with the film still strained.", "shortest_distance_across_A": "The shortest distance between an atom of the substrate and one of the film.", "interface_dipole_eV": "How far joining raises the film's levels against the substrate's, from where a common vacuum level puts them."}, "search": ["the learned potential PET-MAD, with D3's dispersion, relaxed 32 placings, and has a work of separation of 0.63 J/m² for this one", "WSe₂ ends, before relaxing and in one cell of its face, in Se, W at 1.7 Å", "Na₂O ends, before relaxing and in one cell of its face, in Na, O at 0.8 Å, Na at 1.6 Å"], "other_endings": [], "bonding": "shortest distance across 3.06 Å (Na–Se, the film's atom first); contacts within 1.17 times their covalent radii and 0.7 Å of both atoms' shortest: Na–Se 8.0 per nm² at 3.06–3.10 Å", "structure": {"cell_A": [[6.599, 0.0, 0.0], [-3.299, 5.715, 0.0], [0.0, 0.0, 57.6]], "symbols": "Se W Se Se W Se Se W Se Se W Se Se W Se Se W Se Se W Se Se W Se Se W Se Se W Se Se W Se Se W Se Se W Se Se W Se Se W Se Se W Se Na O Na Na O Na Na O Na Na O Na Na O Na Na O Na Na O Na Na O Na Na O Na Na O Na Na O Na Na O Na Na O Na Na O Na Na O Na Na O Na Na O Na Na O Na", "substrate_atoms": 48, "positions_from_the_learned_potential_A": [[1.66, 0.95, 6.99], [0.0, 1.9, 8.66], [1.65, 0.95, 10.32], [-0.0, 1.9, 13.63], [1.65, 0.95, 15.3], [-0.0, 1.9, 16.97], [1.65, 0.95, 20.18], [-0.0, 1.9, 21.84], [1.65, 0.95, 23.51], [0.01, 1.9, 26.81], [1.66, 0.94, 28.47], [0.02, 1.9, 30.13], [0.01, 3.8, 6.99], [-1.65, 4.76, 8.66], [0.0, 3.8, 10.32], [-1.65, 4.76, 13.63], [-0.0, 3.81, 15.3], [-1.65, 4.76, 16.97], [-0.0, 3.81, 20.18], [-1.65, 4.76, 21.84], [-0.0, 3.81, 23.51], [-1.63, 4.75, 26.81], [0.01, 3.81, 28.48], [-1.64, 4.76, 30.13], [4.96, 0.95, 6.99], [3.3, 1.9, 8.66], [4.95, 0.95, 10.32], [3.3, 1.9, 13.63], [4.95, 0.95, 15.3], [3.3, 1.9, 16.97], [4.95, 0.95, 20.18], [3.3, 1.9, 21.84], [4.95, 0.95, 23.51], [3.32, 1.9, 26.81], [4.97, 0.94, 28.48], [3.32, 1.89, 30.13], [3.31, 3.8, 6.99], [1.65, 4.76, 8.66], [3.3, 3.8, 10.32], [1.65, 4.76, 13.63], [3.3, 3.81, 15.3], [1.65, 4.76, 16.97], [3.3, 3.81, 20.18], [1.65, 4.76, 21.84], [3.3, 3.81, 23.51], [1.67, 4.75, 26.81], [3.31, 3.8, 28.48], [1.66, 4.75, 30.14], [-1.57, 2.8, 50.61], [2.83, 2.8, 49.77], [3.93, 0.89, 48.95], [2.83, 2.8, 47.37], [3.93, 0.89, 46.58], [-1.57, 2.8, 45.78], [3.93, 0.89, 44.19], [-1.57, 2.8, 43.39], [2.83, 2.8, 42.59], [-1.57, 2.8, 41.01], [2.83, 2.8, 40.2], [3.93, 0.89, 39.4], [2.83, 2.81, 37.82], [3.93, 0.9, 37.05], [-1.58, 2.81, 36.21], [3.93, 0.9, 34.62], [-1.57, 2.8, 33.87], [2.81, 2.82, 32.96], [1.73, 4.7, 50.61], [-0.47, 4.7, 49.77], [0.63, 2.8, 48.95], [-0.47, 4.7, 47.37], [0.63, 2.8, 46.58], [1.73, 4.7, 45.78], [0.63, 2.8, 44.19], [1.73, 4.7, 43.39], [-0.47, 4.7, 42.59], [1.73, 4.7, 41.01], [-0.47, 4.7, 40.2], [0.63, 2.8, 39.4], [-0.47, 4.71, 37.81], [0.63, 2.8, 37.05], [1.73, 4.71, 36.22], [0.63, 2.8, 34.62], [1.73, 4.71, 33.9], [-0.46, 4.71, 32.96], [1.73, 0.89, 50.61], [-0.47, 0.9, 49.77], [-2.67, 4.7, 48.95], [-0.47, 0.89, 47.37], [-2.67, 4.7, 46.58], [1.73, 0.89, 45.78], [-2.67, 4.7, 44.19], [1.73, 0.89, 43.39], [-0.47, 0.89, 42.59], [1.73, 0.89, 41.01], [-0.47, 0.89, 40.2], [-2.67, 4.7, 39.4], [-0.47, 0.9, 37.82], [-2.67, 4.71, 37.05], [1.72, 0.9, 36.21], [-2.66, 4.71, 34.61], [1.73, 0.9, 33.88], [-0.49, 0.89, 32.95]], "relaxed_positions_A": [[1.66, 0.95, 6.99], [0.0, 1.9, 8.66], [1.65, 0.95, 10.32], [0.0, 1.9, 13.63], [1.65, 0.95, 15.3], [0.0, 1.9, 16.97], [1.65, 0.95, 20.18], [0.0, 1.9, 21.84], [1.65, 0.95, 23.51], [0.01, 1.9, 26.77], [1.66, 0.94, 28.43], [0.02, 1.9, 30.1], [0.01, 3.8, 6.99], [-1.65, 4.76, 8.66], [0.0, 3.8, 10.32], [-1.65, 4.76, 13.63], [0.0, 3.81, 15.3], [-1.65, 4.76, 16.97], [0.0, 3.81, 20.18], [-1.65, 4.76, 21.84], [0.0, 3.81, 23.51], [-1.64, 4.75, 26.77], [0.01, 3.81, 28.44], [-1.64, 4.76, 30.1], [4.96, 0.95, 6.99], [3.3, 1.9, 8.66], [4.95, 0.95, 10.32], [3.3, 1.9, 13.63], [4.95, 0.95, 15.3], [3.3, 1.9, 16.97], [4.95, 0.95, 20.18], [3.3, 1.9, 21.84], [4.95, 0.95, 23.51], [3.31, 1.9, 26.77], [4.97, 0.94, 28.44], [3.31, 1.89, 30.1], [3.31, 3.8, 6.99], [1.65, 4.76, 8.66], [3.3, 3.8, 10.32], [1.65, 4.76, 13.63], [3.3, 3.81, 15.3], [1.65, 4.76, 16.97], [3.3, 3.81, 20.18], [1.65, 4.76, 21.84], [3.3, 3.81, 23.51], [1.66, 4.75, 26.77], [3.31, 3.8, 28.44], [1.66, 4.75, 30.12], [-1.57, 2.8, 50.63], [2.83, 2.81, 49.79], [3.93, 0.9, 48.98], [2.83, 2.8, 47.4], [3.93, 0.9, 46.6], [-1.57, 2.8, 45.81], [3.93, 0.9, 44.22], [-1.57, 2.8, 43.42], [2.83, 2.8, 42.62], [-1.57, 2.8, 41.03], [2.83, 2.8, 40.23], [3.93, 0.9, 39.43], [2.83, 2.8, 37.84], [3.93, 0.9, 37.03], [-1.57, 2.8, 36.22], [3.92, 0.9, 34.63], [-1.57, 2.8, 33.84], [2.82, 2.81, 32.98], [1.73, 4.71, 50.63], [-0.47, 4.71, 49.79], [0.63, 2.81, 48.98], [-0.47, 4.71, 47.4], [0.63, 2.8, 46.6], [1.73, 4.71, 45.81], [0.63, 2.8, 44.22], [1.73, 4.71, 43.42], [-0.47, 4.71, 42.62], [1.73, 4.71, 41.03], [-0.47, 4.71, 40.23], [0.63, 2.8, 39.43], [-0.47, 4.71, 37.84], [0.63, 2.8, 37.03], [1.73, 4.71, 36.22], [0.62, 2.8, 34.63], [1.73, 4.71, 33.85], [-0.47, 4.71, 32.97], [1.73, 0.9, 50.63], [-0.47, 0.9, 49.79], [-2.67, 4.71, 48.98], [-0.47, 0.9, 47.4], [-2.67, 4.71, 46.6], [1.73, 0.9, 45.81], [-2.67, 4.71, 44.22], [1.73, 0.9, 43.42], [-0.47, 0.9, 42.62], [1.73, 0.9, 41.03], [-0.47, 0.9, 40.23], [-2.67, 4.71, 39.43], [-0.47, 0.9, 37.84], [-2.67, 4.71, 37.03], [1.73, 0.9, 36.22], [-2.67, 4.71, 34.62], [1.73, 0.9, 33.84], [-0.48, 0.89, 32.97]], "largest_force_eV_per_A": 0.011}, "run_times": ["structure search with the learned potential PET-MAD and D3 (102 atoms): 174 s on 16 vCPUs (AMD EPYC).", "r²SCAN+rVV10 potentials and edges of a bulk crystal in our DFT code, 2 runs (3 to 6 atoms): 6 to 9 s each on 16 vCPUs (AMD EPYC).", "HSE06 band edges of a bulk crystal in our DFT code, 2 runs (3 to 6 atoms): 6 to 15 s each on 16 vCPUs (AMD EPYC, Intel Xeon).", "r²SCAN+rVV10 relaxation of a slab in our DFT code, 3 runs (48 to 102 atoms): 38 to 1,372 s each on 16 vCPUs (AMD EPYC).", "r²SCAN+rVV10 single point of a slab in our DFT code, 3 runs (48 to 102 atoms): 30 to 478 s each on 16 vCPUs (AMD EPYC)."]}